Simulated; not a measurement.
{"material": "I4/mmm Ba₂ZnN₂(001) on Pnnm FeAs₂(101)", "family": "junctions of semiconductors and insulators", "design": {"substrate": "FeAs2", "film": "Ba2ZnN2", "fit": 1}, "method": "One abrupt interface between two stoichiometric slabs in vacuum, at 0 K, with the film strained to the substrate. Indices are on the axes of each space group's standard setting. Each crystal was relaxed beforehand in r²SCAN+rVV10 in VASP. The learned potential PET-MAD ranked its faces and endings, and with D3 chose the arrangement, and but for magnetic metals and some other magnets set the film's thinning and inner displacements and each slab's far face, which DFT holds as they are. r²SCAN+rVV10 in our DFT code (PAW, 480 eV, dipole correction) relaxed up to 6 Å on each side of the interface, and the same atoms of each slab alone, for up to three pairs of endings. The values are those of the pair with the highest work of separation less the cost of its two cuts, which is the potential's less what the bare slabs gain in DFT. Band edges are those of the unstrained bulk crystals in HSE06, plus any spin–orbit shift from r²SCAN in VASP, lined up by the atoms' potentials in each slab's middle, and followed to the interface along any field there.", "check_against_measurements": {"summary": "The valence offsets were compared with published measurements on 103 pairs, whatever face was measured, and the conduction offsets on 40, many of them derived from measured gaps. They were 0.91 and 0.93 eV off (root mean square). Half of the valence offsets were within 0.38 eV, but 19 missed by over 1 eV, and the worst by 3.9 eV. Sorted afterwards, those with a face that is said to be made neutral by a partly filled plane, or with a warning of a field, did no better than predicting no change, and those with a gap of over 6 eV were about 1.2 eV off. The work and the dipole are unchecked. About a fifth of the library was added after this comparison: most of its magnets, ordered alloys and semimetals, every crystal of over 24 atoms, and those with Pr, Nd or a noble gas.", "properties": {"valence offset": {"bar": "missed, with a mean error in a change of 0.92 eV, against a bar of 0.35 and 1.76 for predicting no change", "least_change_taken_as_resolved": "0.95 eV"}, "conduction offset": {"bar": "missed, with a mean error in a change of 0.70 eV, against a bar of 0.35 and 1.42 for predicting no change", "least_change_taken_as_resolved": "0.95 eV"}}}, "known_limit": "Our DFT code often warns that a k-mesh, which is shifted off Γ, lacks the crystal's symmetry. For 107 bulk crystals with that warning, the HSE06 gaps were within 0.1 eV of VASP's. Its effect on the slabs is untested.", "warnings": ["FeAs₂ is taken to have no magnetic order, and so has no spin here, whether or not r²SCAN would give it a moment.", "Nothing tests how far the two crystals would react in time, or whether this interface could be grown. Other faces, endings or oxygen contents can give very different values."], "caution": "Some of these results are doubtful; see the notes after them.", "substrate": {"formula": "FeAs2", "space_group": "Pnnm", "lattice_lengths_A": [5.241, 5.952, 2.864], "face": "(101)", "cells_in_the_ending": 1, "outer_planes_before_relaxing": "As₂, Fe₂ at 0.4 Å, As₂ at 0.9 Å, As₂ at 2.5 Å", "on_the_relaxed_bare_face": "each element's outermost atom lies at a depth of 0.0 Å for As and 0.5 Å for Fe", "hse06_gap_eV": 1.32, "r2scan_rvv10_gap_without_spin_orbit_coupling_eV": 0.52, "spin_orbit_coupling_included": true, "bare_ionisation_energy_eV": 5.38, "bare_electron_affinity_eV": 4.05}, "film": {"formula": "Ba2ZnN2", "space_group": "I4/mmm", "lattice_lengths_A": [4.146, 4.146, 12.914], "face": "(001)", "cells_in_the_ending": 1, "outer_planes_before_relaxing": "BaN, Zn at 2.0 Å", "on_the_relaxed_bare_face": "each element's outermost atom lies at a depth of 0.0 Å for Ba, 0.3 Å for N and 2.1 Å for Zn", "note": "The lattice lengths are the unstrained crystal's, and the bare levels the strained film's.", "hse06_gap_eV": 1.18, "r2scan_rvv10_gap_without_spin_orbit_coupling_eV": 0.67, "spin_orbit_coupling_included": true, "bare_ionisation_energy_eV": 1.81, "bare_electron_affinity_eV": 0.62}, "fit": "2 cells of Ba₂ZnN₂(001) on 1 of FeAs₂(101), with [110] along [010], in 35.5 Å² and 94 atoms; the film is strained by +1.9% and +1.5% in the plane and −0.8% along its normal", "values": {"valence_offset_eV": -0.72, "conduction_offset_eV": -0.86, "work_of_separation_J_per_m2": 1.33, "shortest_distance_across_A": 1.94, "interface_dipole_eV": -4.29, "alignment": "staggered (type II), with the lower conduction edge in Ba₂ZnN₂ and the higher valence edge in FeAs₂"}, "standard_errors": {"valence_offset_eV": 0.2, "conduction_offset_eV": 0.2, "interface_dipole_eV": 0.2}, "definitions": {"valence_offset_eV": "The film's valence edge less the substrate's.", "conduction_offset_eV": "The film's conduction edge less the substrate's.", "work_of_separation_J_per_m2": "The energy to part the interface into two relaxed slabs, with the film still strained.", "shortest_distance_across_A": "The shortest distance between an atom of the substrate and one of the film.", "interface_dipole_eV": "How far joining raises the film's levels against the substrate's, from where a common vacuum level puts them.", "standard_errors": "Rough allowances for tied endings, a field in a slab, charge in r²SCAN's bands or a semimetal's gap on the k-mesh. They aren't statistical, and leave out the method's own error."}, "search": ["the learned potential PET-MAD, with D3's dispersion, relaxed 32 placings, and has a work of separation of 1.32 J/m² for this one", "FeAs₂ ends, before relaxing and in one cell of its face, in As₂, Fe₂ at 0.4 Å, As₂ at 0.9 Å, As₂ at 2.5 Å", "Ba₂ZnN₂ ends, before relaxing and in one cell of its face, in BaN, Zn at 2.0 Å"], "other_endings": [], "bonding": "shortest distance across 1.94 Å (N–As, the film's atom first); contacts within 1.17 times their covalent radii and 0.7 Å of both atoms' shortest: N–As 5.6 per nm² at 1.94 Å, Ba–Fe 5.6 per nm² at 2.67 Å, Ba–As 5.6 per nm² at 3.34 Å", "structure": {"cell_A": [[5.952, 0.0, 0.0], [0.0, 5.972, 0.0], [0.0, 0.0, 60.48]], "symbols": "As As Fe Fe As As As As Fe Fe As As As As Fe Fe As As As As Fe Fe As As As As Fe Fe As As As As Fe Fe As As As As Fe Fe As As As As Fe Fe As As As As Fe Fe As As Ba N Zn N Ba Ba N Zn N Ba Ba N Zn N Ba Ba N Zn N Ba Ba N Zn N Ba Ba N Zn N Ba Ba N Zn N Ba Ba N Zn N Ba", "substrate_atoms": 54, "positions_from_the_learned_potential_A": [[2.11, 4.21, 7.2], [0.87, 1.22, 7.2], [0.06, 5.09, 7.63], [2.92, 2.1, 7.63], [3.81, 5.94, 7.77], [5.12, 2.96, 7.77], [2.16, 2.83, 9.64], [0.82, 5.81, 9.64], [5.94, 3.64, 10.08], [2.99, 0.65, 10.07], [3.81, 4.5, 10.48], [5.12, 1.51, 10.48], [2.16, 1.44, 12.12], [0.82, 4.43, 12.12], [0.0, 2.27, 12.56], [2.98, 5.25, 12.56], [3.79, 3.09, 13.01], [5.13, 0.1, 13.01], [2.16, 0.07, 14.63], [0.82, 3.06, 14.63], [0.0, 0.89, 15.08], [2.98, 3.88, 15.08], [3.79, 1.71, 15.53], [5.13, 4.7, 15.53], [2.16, 4.67, 17.14], [0.82, 1.68, 17.14], [0.0, 5.49, 17.59], [2.98, 2.51, 17.59], [3.79, 0.34, 18.04], [5.13, 3.33, 18.04], [2.16, 3.3, 19.66], [0.82, 0.31, 19.66], [0.0, 4.12, 20.1], [2.98, 1.13, 20.1], [3.79, 4.94, 20.55], [5.13, 1.95, 20.55], [2.16, 1.92, 22.17], [0.82, 4.91, 22.17], [0.0, 2.75, 22.62], [2.98, 5.73, 22.62], [3.79, 3.57, 23.07], [5.13, 0.58, 23.07], [2.17, 0.56, 24.68], [0.81, 3.54, 24.67], [0.01, 1.4, 25.12], [2.97, 4.39, 25.11], [3.82, 2.2, 25.57], [5.11, 5.19, 25.57], [2.11, 5.02, 27.25], [0.86, 2.03, 27.25], [5.9, 5.87, 27.54], [3.03, 2.88, 27.54], [3.67, 0.74, 28.3], [5.25, 3.73, 28.3], [2.99, 0.59, 53.28], [2.99, 3.57, 52.93], [2.98, 3.57, 51.13], [2.97, 3.57, 49.31], [2.97, 0.58, 49.18], [2.97, 3.57, 46.77], [2.97, 0.58, 46.6], [2.97, 0.58, 44.78], [2.97, 0.58, 42.95], [2.97, 3.57, 42.79], [2.97, 0.58, 40.36], [2.97, 3.57, 40.2], [2.97, 3.57, 38.37], [2.97, 3.56, 36.55], [2.97, 0.58, 36.38], [2.94, 3.56, 34.01], [2.99, 0.61, 33.75], [3.21, 0.58, 31.97], [3.16, 0.47, 30.14], [2.72, 3.55, 30.17], [0.02, 3.57, 53.28], [0.02, 0.58, 52.93], [0.0, 0.58, 51.13], [5.94, 0.58, 49.31], [5.95, 3.57, 49.18], [5.95, 0.58, 46.77], [5.95, 3.57, 46.6], [5.95, 3.57, 44.78], [5.95, 3.56, 42.95], [5.95, 0.58, 42.79], [5.95, 3.57, 40.36], [5.95, 0.58, 40.2], [5.95, 0.58, 38.37], [5.95, 0.58, 36.55], [5.95, 3.57, 36.38], [0.03, 0.58, 34.01], [5.95, 3.59, 33.75], [5.72, 3.57, 31.97], [5.75, 3.45, 30.14], [0.26, 0.57, 30.17]], "relaxed_positions_A": [[2.11, 4.21, 7.2], [0.87, 1.22, 7.2], [0.06, 5.09, 7.63], [2.92, 2.1, 7.63], [3.81, 5.94, 7.77], [5.12, 2.96, 7.77], [2.16, 2.83, 9.64], [0.82, 5.81, 9.64], [5.94, 3.64, 10.08], [2.99, 0.65, 10.07], [3.81, 4.5, 10.48], [5.12, 1.51, 10.48], [2.16, 1.44, 12.12], [0.82, 4.43, 12.12], [0.0, 2.27, 12.56], [2.98, 5.25, 12.56], [3.79, 3.09, 13.01], [5.13, 0.1, 13.01], [2.16, 0.07, 14.63], [0.82, 3.06, 14.63], [0.0, 0.89, 15.08], [2.98, 3.88, 15.08], [3.79, 1.71, 15.53], [5.13, 4.7, 15.53], [2.16, 4.67, 17.14], [0.82, 1.68, 17.14], [0.0, 5.49, 17.59], [2.98, 2.51, 17.59], [3.79, 0.34, 18.04], [5.13, 3.33, 18.04], [2.16, 3.3, 19.66], [0.82, 0.31, 19.66], [0.0, 4.12, 20.1], [2.98, 1.13, 20.1], [3.79, 4.94, 20.55], [5.13, 1.95, 20.55], [2.16, 1.92, 22.17], [0.82, 4.91, 22.17], [0.0, 2.75, 22.62], [2.98, 5.73, 22.62], [3.79, 3.57, 23.07], [5.13, 0.58, 23.07], [2.16, 0.56, 24.68], [0.82, 3.54, 24.68], [0.0, 1.4, 25.13], [2.97, 4.39, 25.13], [3.82, 2.2, 25.56], [5.11, 5.19, 25.56], [2.11, 5.01, 27.25], [0.86, 2.02, 27.25], [5.91, 5.85, 27.56], [3.02, 2.86, 27.56], [3.67, 0.7, 28.27], [5.26, 3.69, 28.27], [3.0, 0.58, 53.27], [3.0, 3.56, 52.92], [2.98, 3.56, 51.12], [2.97, 3.56, 49.3], [2.98, 0.58, 49.17], [2.98, 3.56, 46.76], [2.98, 0.57, 46.59], [2.98, 0.57, 44.77], [2.98, 0.57, 42.94], [2.98, 3.56, 42.78], [2.98, 0.58, 40.35], [2.98, 3.56, 40.19], [2.98, 3.56, 38.36], [2.98, 3.56, 36.54], [2.98, 0.58, 36.37], [2.95, 3.55, 33.96], [3.01, 0.6, 33.75], [3.2, 0.57, 31.95], [3.14, 0.4, 30.12], [2.74, 3.47, 30.14], [0.02, 3.57, 53.27], [0.02, 0.57, 52.92], [0.01, 0.57, 51.12], [5.95, 0.58, 49.3], [5.95, 3.56, 49.17], [5.95, 0.58, 46.76], [5.95, 3.56, 46.59], [5.95, 3.56, 44.77], [5.95, 3.56, 42.94], [5.95, 0.58, 42.78], [5.95, 3.56, 40.35], [5.95, 0.57, 40.19], [5.95, 0.57, 38.36], [5.95, 0.57, 36.54], [5.95, 3.56, 36.37], [0.03, 0.57, 33.96], [5.92, 3.59, 33.75], [5.73, 3.56, 31.95], [5.78, 3.39, 30.12], [0.23, 0.49, 30.14]], "largest_force_eV_per_A": 0.03}, "notes_on_the_results": {"warnings": ["Alone, the slab of FeAs₂ has states deep in its gap, as a face that isn't fully reconstructed does. Its bare levels, the dipole and the work may therefore be far from a real surface's, and so may the line-up where the crystals hardly bond.", "The slab of Ba₂ZnN₂ carries a field, by which its levels are put 0.53 eV lower at the interface than in its middle. The values are less sure for that.", "Alone, the slab of Ba₂ZnN₂ has states deep in its gap, as a face that isn't fully reconstructed does. Its bare levels, the dipole and the work may therefore be far from a real surface's, and so may the line-up where the crystals hardly bond.", "In r²SCAN's narrower gaps the two crystals' bands overlap, so charge that passes between them may make the offsets too small."]}, "run_times": ["structure search with the learned potential PET-MAD and D3 (94 atoms): 181 s on 16 vCPUs (AMD EPYC).", "r²SCAN+rVV10 potentials and edges of a bulk crystal in our DFT code, 2 runs (5 to 6 atoms): 5 to 11 s each on 16 vCPUs (AMD EPYC).", "HSE06 band edges of a bulk crystal in our DFT code, 2 runs (5 to 6 atoms): 8 to 9 s each on 16 vCPUs (AMD EPYC, Intel Xeon).", "r²SCAN+rVV10 relaxation of a slab in our DFT code, 2 runs (40 to 94 atoms): 505 to 4,403 s each on 16 vCPUs (Intel Xeon).", "r²SCAN+rVV10 single point of a slab in our DFT code, 2 runs (40 to 94 atoms): 151 to 1,026 s each on 16 vCPUs (Intel Xeon).", "r²SCAN+rVV10 relaxation of a slab in our DFT code (54 atoms): 382 s on 16 vCPUs (Intel Xeon).", "r²SCAN+rVV10 single point of a slab in our DFT code (54 atoms): 94 s on 16 vCPUs (Intel Xeon)."]}